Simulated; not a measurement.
{"formula": "Nb5AlAs2", "space_group": "I4/mcm", "property": "orbital make-up of the electronic states", "method": {"name": "r²SCAN, with Löwdin's projections of the states", "program": "our DFT code", "known_error": "In our tests on 61 crystals, our DFT code and VASP agreed within 0.05 eV on a centre and 1 point on a share nine times in ten, but another choice of orbitals often changes a share by 10 to 60% of itself, and typically moves a centre by 0.1 eV, or by 0.3 for an early metal's d and 0.7 for a metal's p."}, "notes": ["Our DFT code projects the states on free atoms' orbitals, made orthogonal by Löwdin's method, and our own script averages over energy, so counts and shares are approximate.", "A shell's centre is the mean energy of the middle 80% of its filled states, over all its element's atoms, and its marks are the means around their 10% and 90% points. Its count includes its share of the bonds, so a formally empty shell has one too.", "Energies are from the Fermi level, and states are counted down to −17 eV. A shell may have gaps between its marks, so its centre is a mean and needn't be a level. Weight in a distant band can pull a mark far out, and the centre too.", "Densities of states are of both spins, and are converged to about 5%, except beside narrow peaks and in dips. Those at the Fermi level are averaged over about 0.1 eV, so beside a steep edge they take in its tail.", "The rest of the states lies in shells that aren't named, such as most elements' outer s, or in no orbital, as between the atoms. Most metals' empty p shells aren't projected on, so their neighbours' counts and shares take in part of that weight."], "structure": {"cell": {"a": 10.148, "c": 5.174}, "sites": [["Nb", "4b", 0, 0.5, 0.25], ["Nb", "16k", 0.0762, 0.2234, 0], ["Al", "4a", 0, 0, 0.25], ["As", "8h", 0.1657, 0.6657, 0]], "relaxed_in": "r²SCAN", "starting_structure": "a guess, made by putting other elements into another crystal's structure, and relaxing or resizing it with learned potentials"}, "values": {"filled_shells": {"Nb 4d": {"electrons_per_atom": 4.4, "centre_eV": -2.44, "lower_mark_eV": -5.8, "upper_mark_eV": -0.6}, "Al 3p": {"electrons_per_atom": 2.2, "centre_eV": -3.2, "lower_mark_eV": -6.5, "upper_mark_eV": -1.3}, "As 4s": {"electrons_per_atom": 1.4, "centre_eV": -12.37, "lower_mark_eV": -12.9, "upper_mark_eV": -9.8}, "As 4p": {"electrons_per_atom": 3.5, "centre_eV": -4.67, "lower_mark_eV": -6.1, "upper_mark_eV": -2.5}}, "states_at_the_fermi_level_per_eV_per_atom": 0.47, "mean_states_per_eV_per_atom_in_ranges_from_the_fermi_level": {"−1.5 to 0 eV": 0.6, "−0.3 to 0 eV": 0.41, "0 to 0.3 eV": 0.48, "0 to 1.5 eV": 0.65}, "shares_at_the_fermi_level_percent": {"Nb 4d": 84, "As 4p": 5, "Al 3p": 4, "As 4s": 1, "the rest": 7}, "states_at_the_fermi_level_per_eV_per_atom_of_its_element": {"Nb 4d": 0.64, "Al 3p": 0.14, "As 4s": 0.011, "As 4p": 0.089}}, "ground_state": {"method": "r²SCAN", "program": "our DFT code", "energy_above_hull_meV_per_atom": 0, "magnetic_order": "none"}, "notes_on_the_results": {"notes": ["Within 1.5 eV of the Fermi level the density of states, per eV and atom and averaged over about 0.1 eV, is highest (0.98) at the lower end of that range. Within 1.5 eV of the Fermi level it is lowest (0.36) at −0.20 eV."]}, "run_times": {"this_property": ["Our DFT code, r²SCAN single point with density of states (16 atoms, 8×8×8 k-mesh, 14×14×14 k-mesh for the density of states): 62 s on 16 vCPUs (AMD EPYC)."]}}